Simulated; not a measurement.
{"formula": "LaIr3P", "space_group": "I4mm", "property": "Bader charges", "method": {"name": "r²SCAN, with Bader's analysis of the density", "program": "our DFT code", "known_error": "In our tests on over 100 crystals, our DFT code's and VASP's mean charges of an element differed by 0.01 e in the median, and by about 0.3 e at most, in perchlorates, where our DFT code's match a calculation with all the electrons."}, "notes": ["Sites are numbered by element in the order of the structure's list, and are given only where an element's atoms differ by 0.05 e or more.", "A Bader charge is not an oxidation state: in a salt it's usually smaller, and in an alloy it also counts how the atoms share the space.", "Our own script averages the atoms' charges, and gives any maximum of the density on a bond between two like atoms of a non-metal or metalloid to those atoms.", "Electrons between the atoms, as in an electride, count as an atom's unless the density has a maximum there.", "The values leave out spin–orbit coupling."], "structure": {"cell": {"a": 4.051, "c": 10.631}, "sites": [["La", "2a", 0, 0, 0], ["Ir", "2a", 0, 0, 0.4173], ["Ir", "4b", 0, 0.5, 0.2424], ["P", "2a", 0, 0, 0.6309]], "relaxed_in": "r²SCAN", "starting_structure": "a guess, made by putting other elements into another crystal's structure, and relaxing or resizing it with learned potentials"}, "values": {"mean_charges_e": {"La": 1.62, "Ir": -0.55, "P": 0.02}, "charges_of_unlike_sites_e": {"Ir1": -0.73, "Ir2": -0.45}, "mean_basin_volumes_Å3": {"La": 18.4, "Ir": 18.8, "P": 12.5}}, "ground_state": {"method": "r²SCAN", "program": "our DFT code", "energy_above_hull_meV_per_atom": 33, "magnetic_order": "none"}, "run_times": {"this_property": ["Our DFT code, r²SCAN single point with Bader charges (5 atoms, 972 k-points): 23 s on 4 vCPUs (AMD EPYC)."]}}